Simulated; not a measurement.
{"material": "P6₃/mmc Mo₂GaC(0001) on Pnna GeAsSe(001)", "family": "metals on semiconductors and insulators", "design": {"substrate": "GeAsSe", "film": "Mo2GaC", "fit": 1}, "method": "One abrupt interface between two stoichiometric slabs in vacuum, at 0 K, with the film strained to the substrate. Indices are on the axes of each space group's standard setting. Each crystal was relaxed beforehand in r²SCAN+rVV10 in VASP. The learned potential PET-MAD ranked its faces and endings, and with D3 chose the arrangement, and but for magnetic metals and some other magnets set the film's thinning and inner displacements and each slab's far face, which DFT holds as they are. r²SCAN+rVV10 in our DFT code (PAW, 480 eV, dipole correction) relaxed up to 6 Å on each side of the interface, and the same atoms of each slab alone, for up to three pairs of endings. The values are those of the pair with the highest work of separation less the cost of its two cuts, which is the potential's less what the bare slabs gain in DFT. Band edges are those of the unstrained bulk crystals in HSE06, plus any spin–orbit shift from r²SCAN in VASP, lined up by the atoms' potentials in each slab's middle, and followed to the interface along any field there.", "check_against_measurements": {"summary": "The barriers were compared with published measurements on 249 pairs, whatever face was measured and with a pair's two barriers related by its measured gap, and were 0.45 eV off for electrons and 0.53 for holes (root mean square), with the largest misses on wide gaps. Their differences between two substrates under one metal beat predicting none, though for electrons only narrowly without the gaps of over 5 eV, but those between two metals on one substrate didn't: they were 0.44 eV off against 0.38, though 70% of those measured at 0.2 eV or more had the right sign. The works were compared with those of 62 pairs, mostly from liquid drops on ceramics or glass and then raised by 28% (the median by which the solid metals' calculated surface energies exceed their liquids' measured surface tensions), and were 0.76 J/m² too high on average, most of all on nitrides, SiC and diamond, and their differences were worse than predicting none (1.04 against 0.54 J/m²). The dipole is unchecked. Where two metals' barriers were calculated to differ by 0.65 eV or more, the measured difference was typically a third of that, so a ranking of metals is the calculation's, and may not hold in real contacts. The 25 electron barriers that were calculated at 0.6 eV or less, with 1.5 eV or more for holes, were 0.5 eV too low on average. About a fifth of the library was added after this comparison: most of its magnets, ordered alloys and semimetals, every crystal of over 24 atoms, and those with Pr, Nd or a noble gas. Eleven electron barriers with those metals, seven of them Cr's, were then 0.77 eV off, or 0.43 without Cr on BN, which was 2.2 eV too low. Three more were stopped unfinished.", "properties": {"electron barrier": {"bar": "missed, with an error in a change of substrate of 0.63 eV, against a bar of 0.40 and 1.31 for predicting no change", "least_change_taken_as_resolved": "0.65 eV"}, "hole barrier": {"bar": "missed, with an error in a change of substrate of 0.80 eV, against a bar of 0.40 and 1.71 for predicting no change", "least_change_taken_as_resolved": "0.8 eV"}}, "failed": {"a barrier's change between two metals on one substrate": "an error of 0.44 eV, against a bar of 0.40 and 0.38 for predicting no change", "work of separation": "an error in a change of 1.04 J/m², against a bar of 0.45 and 0.54 for predicting no change"}}, "known_limit": "Against measurements of liquid metals on crystals with a gap, this method's works of separation did worse than predicting no change. They are those of ideal, clean faces, and can be many times the measured ones, above all on diamond, SiC and nitrides.", "warnings": ["Nothing tests how far the two crystals would react in time, or whether this interface could be grown. Other faces, endings or oxygen contents can give very different values."], "caution": "Some of these results are doubtful; see the notes after them.", "substrate": {"formula": "GeAsSe", "space_group": "Pnna", "lattice_lengths_A": [5.091, 10.189, 11.843], "face": "(001)", "cells_in_the_ending": 1, "outer_planes_before_relaxing": "As₂Se₂, Ge₃ at 1.6 Å, Ge at 1.8 Å", "on_the_relaxed_bare_face": "each element's outermost atom lies at a depth of 0.0 Å for Se, 0.3 Å for As and 1.5 Å for Ge", "hse06_gap_eV": 2.28, "r2scan_rvv10_gap_without_spin_orbit_coupling_eV": 1.83, "spin_orbit_coupling_included": true, "bare_ionisation_energy_eV": 6.04, "bare_electron_affinity_eV": 3.76}, "film": {"formula": "Mo2GaC", "space_group": "P6_3/mmc", "lattice_lengths_A": [3.046, 3.046, 13.104], "face": "(0001)", "cells_in_the_ending": 1, "outer_planes_before_relaxing": "Mo, C at 1.2 Å, Mo at 2.3 Å", "on_the_relaxed_bare_face": "each element's outermost atom lies at a depth of 0.0 Å for Mo, 1.2 Å for C and 4.6 Å for Ga", "note": "The lattice lengths are the unstrained crystal's, and the bare levels the strained film's.", "bare_work_function_eV": 4.93}, "fit": "14 cells of Mo₂GaC(0001) on 2 of GeAsSe(001), with [1-100] along [100], in 103.7 Å² and 208 atoms; the film is strained by −3.5% and −4.4% in the plane and +5.8% along its normal", "values": {"electron_barrier_eV": 1.28, "hole_barrier_eV": 1.0, "work_of_separation_J_per_m2": 2.12, "shortest_distance_across_A": 2.48, "interface_dipole_eV": -0.11}, "standard_errors": {}, "definitions": {"electron_barrier_eV": "The substrate's conduction edge less the Fermi level.", "hole_barrier_eV": "The Fermi level less the substrate's valence edge.", "work_of_separation_J_per_m2": "The energy to part the interface into two relaxed slabs, with the film still strained.", "shortest_distance_across_A": "The shortest distance between an atom of the substrate and one of the film.", "interface_dipole_eV": "How far joining raises the film's levels against the substrate's, from where a common vacuum level puts them."}, "search": ["the learned potential PET-MAD, with D3's dispersion, relaxed 32 placings of 2 pairs of endings, and has a work of separation of 2.59 J/m² for this one", "GeAsSe ends, before relaxing and in one cell of its face, in As₂Se₂, Ge₃ at 1.6 Å, Ge at 1.8 Å", "Mo₂GaC ends, before relaxing and in one cell of its face, in Mo, C at 1.2 Å, Mo at 2.3 Å"], "other_endings": [], "bonding": "shortest distance across 2.48 Å (Mo–Se, the film's atom first); contacts within 1.17 times their covalent radii and 0.7 Å of both atoms' shortest: Mo–Se 11.6 per nm² at 2.48–2.67 Å, Mo–As 7.7 per nm² at 2.49–2.66 Å, Mo–Ge 2.9 per nm² at 2.58–2.80 Å", "structure": {"cell_A": [[5.091, 0.0, 0.0], [0.0, 20.378, 0.0], [0.0, 0.0, 48.0]], "symbols": "Se Se As As Ge Ge Ge Ge As As Se Se Se Se As As Ge Ge Ge Ge As As Se Se Se Se As As Ge Ge Ge Ge As As Se Se Se Se As As Ge Ge Ge Ge As As Se Se Se Se As As Ge Ge Ge Ge As As Se Se Se Se As As Ge Ge Ge Ge As As Se Se Se Se As As Ge Ge Ge Ge As As Se Se Se Se As As Ge Ge Ge Ge As As Se Se Ga Mo C Mo Ga Mo C Mo Ga Mo C Mo Ga Mo C Mo Ga Mo C Mo Ga Mo C Mo Ga Mo C Mo Ga Mo C Mo Ga Mo C Mo Ga Mo C Mo Ga Mo C Mo Ga Mo C Mo Ga Mo C Mo Ga Mo C Mo Ga Mo C Mo Ga Mo C Mo Ga Mo C Mo Ga Mo C Mo Ga Mo C Mo Ga Mo C Mo Ga Mo C Mo Ga Mo C Mo Ga Mo C Mo Ga Mo C Mo Ga Mo C Mo Ga Mo C Mo Ga Mo C Mo Ga Mo C Mo", "substrate_atoms": 96, "positions_from_the_learned_potential_A": [[4.74, 1.58, 6.51], [2.9, 8.61, 6.51], [0.4, 5.96, 6.79], [2.15, 4.23, 6.79], [3.82, 20.38, 8.0], [1.52, 7.64, 8.19], [1.03, 2.56, 8.19], [3.82, 5.1, 8.39], [0.41, 9.31, 9.59], [2.15, 0.88, 9.59], [4.72, 3.49, 9.87], [2.92, 6.7, 9.87], [0.36, 6.69, 12.49], [2.18, 3.5, 12.49], [4.69, 0.87, 12.73], [2.95, 9.32, 12.73], [1.27, 5.09, 13.98], [3.6, 2.55, 14.15], [4.04, 7.64, 14.15], [1.27, 0.0, 14.33], [4.69, 4.22, 15.58], [2.95, 5.97, 15.58], [0.36, 8.6, 15.81], [2.18, 1.59, 15.81], [4.73, 1.59, 18.41], [2.91, 8.6, 18.41], [0.4, 5.97, 18.65], [2.15, 4.22, 18.65], [3.82, 0.0, 19.9], [1.5, 7.64, 20.07], [1.05, 2.55, 20.07], [3.82, 5.09, 20.25], [0.4, 9.32, 21.5], [2.15, 0.87, 21.5], [4.73, 3.5, 21.74], [2.91, 6.69, 21.74], [0.32, 6.65, 24.48], [2.13, 3.36, 24.52], [4.6, 0.8, 24.16], [3.03, 9.68, 25.52], [1.37, 5.09, 25.91], [3.83, 2.38, 25.88], [4.14, 7.69, 26.2], [1.1, 20.21, 25.84], [4.84, 4.12, 27.45], [3.1, 5.8, 27.53], [0.76, 8.11, 28.02], [3.42, 1.1, 28.04], [4.74, 11.77, 6.51], [2.9, 18.8, 6.51], [0.4, 16.15, 6.79], [2.15, 14.42, 6.79], [3.82, 10.19, 8.0], [1.52, 17.83, 8.19], [1.03, 12.75, 8.19], [3.82, 15.28, 8.39], [0.41, 19.5, 9.59], [2.15, 11.07, 9.59], [4.72, 13.68, 9.87], [2.92, 16.89, 9.87], [0.36, 16.88, 12.49], [2.18, 13.69, 12.49], [4.69, 11.06, 12.73], [2.95, 19.51, 12.73], [1.27, 15.28, 13.98], [3.6, 12.74, 14.15], [4.04, 17.83, 14.15], [1.27, 10.19, 14.33], [4.69, 14.41, 15.58], [2.95, 16.16, 15.58], [0.36, 18.79, 15.81], [2.18, 11.78, 15.81], [4.73, 11.78, 18.41], [2.91, 18.79, 18.41], [0.4, 16.16, 18.65], [2.15, 14.41, 18.65], [3.82, 10.19, 19.9], [1.5, 17.83, 20.07], [1.05, 12.74, 20.07], [3.82, 15.28, 20.25], [0.4, 19.51, 21.5], [2.15, 11.06, 21.5], [4.73, 13.69, 21.74], [2.91, 16.88, 21.74], [0.1, 16.4, 24.27], [2.37, 13.59, 24.47], [0.02, 10.9, 25.48], [2.87, 19.38, 24.34], [2.25, 15.85, 25.38], [4.52, 13.38, 25.64], [4.62, 18.24, 25.66], [0.71, 11.02, 27.89], [1.53, 15.26, 27.95], [4.2, 17.03, 27.96], [1.63, 18.64, 28.07], [3.42, 12.75, 27.99], [0.83, 8.26, 41.49], [5.07, 9.71, 39.35], [4.2, 8.26, 38.09], [0.8, 8.25, 36.8], [5.05, 9.71, 34.64], [0.82, 8.28, 32.5], [4.2, 8.27, 31.23], [0.0, 9.66, 29.92], [0.83, 11.17, 41.49], [5.07, 12.62, 39.35], [4.2, 11.17, 38.09], [0.8, 11.16, 36.8], [5.05, 12.62, 34.64], [0.8, 11.18, 32.47], [4.18, 11.19, 31.15], [5.0, 12.58, 29.92], [3.37, 9.72, 41.49], [2.52, 11.17, 39.35], [1.66, 9.71, 38.09], [3.35, 9.71, 36.8], [2.5, 11.16, 34.64], [3.36, 9.75, 32.46], [1.66, 9.74, 31.18], [2.47, 11.25, 29.8], [0.83, 14.08, 41.49], [5.07, 15.54, 39.35], [4.2, 14.08, 38.09], [0.8, 14.07, 36.8], [5.05, 15.53, 34.64], [0.81, 14.07, 32.45], [4.21, 14.09, 31.18], [5.06, 15.56, 29.88], [3.37, 12.63, 41.49], [2.52, 14.08, 39.35], [1.66, 12.62, 38.09], [3.35, 12.62, 36.8], [2.5, 14.07, 34.64], [3.36, 12.63, 32.49], [1.68, 12.6, 31.15], [2.53, 14.07, 29.93], [0.83, 16.99, 41.49], [5.07, 18.45, 39.35], [4.2, 16.99, 38.09], [0.8, 16.99, 36.8], [5.05, 18.44, 34.64], [0.77, 16.98, 32.47], [4.15, 16.98, 31.17], [5.06, 18.42, 29.93], [3.37, 15.54, 41.49], [2.52, 16.99, 39.35], [1.66, 15.53, 38.09], [3.35, 15.53, 36.8], [2.5, 16.99, 34.64], [3.32, 15.53, 32.47], [1.63, 15.56, 31.17], [2.5, 16.97, 29.76], [0.83, 19.9, 41.49], [5.07, 0.98, 39.35], [4.2, 19.9, 38.09], [0.8, 19.9, 36.8], [5.05, 0.97, 34.64], [0.83, 19.88, 32.48], [4.22, 19.89, 31.21], [5.01, 0.99, 30.0], [3.37, 18.45, 41.49], [2.52, 19.9, 39.35], [1.66, 18.44, 38.09], [3.35, 18.44, 36.8], [2.5, 19.9, 34.64], [3.33, 18.43, 32.47], [1.66, 18.4, 31.17], [2.53, 19.94, 29.94], [0.83, 2.44, 41.49], [5.07, 3.89, 39.35], [4.2, 2.43, 38.09], [0.8, 2.43, 36.8], [5.05, 3.89, 34.64], [0.84, 2.44, 32.48], [4.24, 2.44, 31.21], [0.01, 3.9, 29.95], [3.37, 0.98, 41.49], [2.52, 2.44, 39.35], [1.66, 0.98, 38.09], [3.35, 0.97, 36.8], [2.5, 2.43, 34.64], [3.38, 0.97, 32.51], [1.68, 0.97, 31.21], [2.56, 2.39, 30.0], [0.83, 5.35, 41.49], [5.07, 6.8, 39.35], [4.2, 5.34, 38.09], [0.8, 5.34, 36.8], [5.05, 6.8, 34.64], [0.82, 5.33, 32.49], [4.22, 5.33, 31.21], [0.0, 6.85, 30.03], [3.37, 3.89, 41.49], [2.52, 5.35, 39.35], [1.66, 3.89, 38.09], [3.35, 3.89, 36.8], [2.5, 5.34, 34.64], [3.36, 3.89, 32.48], [1.68, 3.91, 31.18], [2.57, 5.4, 29.98], [3.37, 6.8, 41.49], [2.52, 8.26, 39.35], [1.66, 6.8, 38.09], [3.35, 6.8, 36.8], [2.5, 8.25, 34.64], [3.37, 6.81, 32.5], [1.67, 6.8, 31.24], [2.48, 8.27, 30.02]], "relaxed_positions_A": [[4.74, 1.58, 6.51], [2.9, 8.61, 6.51], [0.4, 5.96, 6.79], [2.15, 4.23, 6.79], [3.82, 20.38, 8.0], [1.52, 7.64, 8.19], [1.03, 2.56, 8.19], [3.82, 5.1, 8.39], [0.41, 9.31, 9.59], [2.15, 0.88, 9.59], [4.72, 3.49, 9.87], [2.92, 6.7, 9.87], [0.36, 6.69, 12.49], [2.18, 3.5, 12.49], [4.69, 0.87, 12.73], [2.95, 9.32, 12.73], [1.27, 5.09, 13.98], [3.6, 2.55, 14.15], [4.04, 7.64, 14.15], [1.27, 0.0, 14.33], [4.69, 4.22, 15.58], [2.95, 5.97, 15.58], [0.36, 8.6, 15.81], [2.18, 1.59, 15.81], [4.73, 1.59, 18.41], [2.91, 8.6, 18.41], [0.4, 5.97, 18.65], [2.15, 4.22, 18.65], [3.82, 0.0, 19.9], [1.5, 7.64, 20.07], [1.05, 2.55, 20.07], [3.82, 5.09, 20.25], [0.4, 9.32, 21.5], [2.15, 0.87, 21.5], [4.73, 3.5, 21.74], [2.91, 6.69, 21.74], [0.3, 6.66, 24.47], [2.08, 3.33, 24.56], [4.57, 0.76, 24.17], [3.01, 9.79, 25.72], [1.36, 5.12, 25.92], [3.85, 2.41, 25.86], [4.09, 7.72, 26.15], [1.11, 20.24, 25.88], [4.81, 4.16, 27.46], [3.1, 5.84, 27.53], [0.74, 8.11, 28.01], [3.4, 1.1, 28.01], [4.74, 11.77, 6.51], [2.9, 18.8, 6.51], [0.4, 16.15, 6.79], [2.15, 14.42, 6.79], [3.82, 10.19, 8.0], [1.52, 17.83, 8.19], [1.03, 12.75, 8.19], [3.82, 15.28, 8.39], [0.41, 19.5, 9.59], [2.15, 11.07, 9.59], [4.72, 13.68, 9.87], [2.92, 16.89, 9.87], [0.36, 16.88, 12.49], [2.18, 13.69, 12.49], [4.69, 11.06, 12.73], [2.95, 19.51, 12.73], [1.27, 15.28, 13.98], [3.6, 12.74, 14.15], [4.04, 17.83, 14.15], [1.27, 10.19, 14.33], [4.69, 14.41, 15.58], [2.95, 16.16, 15.58], [0.36, 18.79, 15.81], [2.18, 11.78, 15.81], [4.73, 11.78, 18.41], [2.91, 18.79, 18.41], [0.4, 16.16, 18.65], [2.15, 14.41, 18.65], [3.82, 10.19, 19.9], [1.5, 17.83, 20.07], [1.05, 12.74, 20.07], [3.82, 15.28, 20.25], [0.4, 19.51, 21.5], [2.15, 11.06, 21.5], [4.73, 13.69, 21.74], [2.91, 16.88, 21.74], [0.16, 16.41, 24.25], [2.36, 13.61, 24.47], [0.03, 10.9, 25.45], [2.84, 19.38, 24.31], [2.28, 15.87, 25.39], [4.53, 13.39, 25.62], [4.62, 18.26, 25.6], [0.8, 11.0, 27.85], [1.49, 15.27, 27.95], [4.23, 16.98, 27.93], [1.65, 18.63, 28.07], [3.48, 12.76, 27.98], [0.83, 8.27, 41.48], [5.07, 9.72, 39.33], [4.21, 8.26, 38.07], [0.8, 8.26, 36.79], [5.05, 9.71, 34.62], [0.82, 8.28, 32.48], [4.2, 8.26, 31.24], [0.02, 9.67, 29.95], [0.83, 11.18, 41.48], [5.07, 12.63, 39.33], [4.21, 11.17, 38.07], [0.8, 11.17, 36.79], [5.05, 12.62, 34.62], [0.81, 11.19, 32.47], [4.2, 11.17, 31.18], [5.0, 12.58, 29.98], [3.38, 9.72, 41.48], [2.53, 11.18, 39.33], [1.66, 9.72, 38.07], [3.35, 9.71, 36.79], [2.5, 11.17, 34.62], [3.34, 9.75, 32.43], [1.66, 9.73, 31.2], [2.48, 11.26, 29.79], [0.83, 14.09, 41.48], [5.07, 15.54, 39.33], [4.21, 14.08, 38.07], [0.8, 14.08, 36.79], [5.05, 15.54, 34.62], [0.82, 14.07, 32.43], [4.19, 14.08, 31.22], [5.07, 15.56, 29.98], [3.38, 12.63, 41.48], [2.53, 14.09, 39.33], [1.66, 12.63, 38.07], [3.35, 12.62, 36.79], [2.5, 14.08, 34.62], [3.35, 12.63, 32.49], [1.68, 12.58, 31.16], [2.56, 14.05, 29.95], [0.83, 17.0, 41.48], [5.07, 18.45, 39.33], [4.21, 16.99, 38.07], [0.8, 16.99, 36.79], [5.05, 18.45, 34.62], [0.79, 16.99, 32.44], [4.17, 17.0, 31.2], [5.09, 18.43, 29.94], [3.38, 15.54, 41.48], [2.53, 17.0, 39.33], [1.66, 15.54, 38.07], [3.35, 15.54, 36.79], [2.5, 16.99, 34.62], [3.32, 15.54, 32.47], [1.68, 15.56, 31.17], [2.53, 16.93, 29.75], [0.83, 19.91, 41.48], [5.07, 0.99, 39.33], [4.21, 19.91, 38.07], [0.8, 19.9, 36.79], [5.05, 0.98, 34.62], [0.83, 19.87, 32.45], [4.2, 19.89, 31.22], [5.0, 0.96, 30.01], [3.38, 18.45, 41.48], [2.53, 19.91, 39.33], [1.66, 18.45, 38.07], [3.35, 18.45, 36.79], [2.5, 19.9, 34.62], [3.33, 18.43, 32.47], [1.69, 18.4, 31.18], [2.53, 19.95, 29.97], [0.83, 2.44, 41.48], [5.07, 3.9, 39.33], [4.21, 2.44, 38.07], [0.8, 2.44, 36.79], [5.05, 3.89, 34.62], [0.82, 2.43, 32.47], [4.22, 2.43, 31.23], [-0.02, 3.9, 30.01], [3.38, 0.99, 41.48], [2.53, 2.44, 39.33], [1.66, 0.98, 38.07], [3.35, 0.98, 36.79], [2.5, 2.44, 34.62], [3.36, 0.96, 32.5], [1.66, 0.99, 31.23], [2.54, 2.37, 30.02], [0.83, 5.35, 41.48], [5.07, 6.81, 39.33], [4.21, 5.35, 38.07], [0.8, 5.35, 36.79], [5.05, 6.8, 34.62], [0.83, 5.33, 32.47], [4.22, 5.34, 31.24], [-0.01, 6.85, 30.05], [3.38, 3.9, 41.48], [2.53, 5.35, 39.33], [1.66, 3.89, 38.07], [3.35, 3.89, 36.79], [2.5, 5.35, 34.62], [3.36, 3.89, 32.47], [1.68, 3.9, 31.18], [2.55, 5.38, 30.03], [3.38, 6.81, 41.48], [2.53, 8.26, 39.33], [1.66, 6.81, 38.07], [3.35, 6.8, 36.79], [2.5, 8.26, 34.62], [3.37, 6.81, 32.51], [1.67, 6.8, 31.26], [2.47, 8.26, 30.04]], "largest_force_eV_per_A": 0.073}, "notes_on_the_results": {"warnings": ["The joined cell has rearranged, moving an atom of As in GeAsSe by 2.1 Å, and another search could end elsewhere.", "The crystals have begun to react or mix, and the values include that. These atoms have lost at least half of their shortest bonds to their own crystal, and are bonded to the other: 2 Se of GeAsSe (from Ge to Mo)."]}, "run_times": ["structure search with the learned potential PET-MAD and D3 (208 atoms): 313 s on 16 vCPUs (Intel Xeon).", "r²SCAN+rVV10 potentials and edges of a bulk crystal in our DFT code (24 atoms): 32 s on 16 vCPUs (Intel Xeon).", "HSE06 band edges of a bulk crystal in our DFT code (24 atoms): 33 s on 60 vCPUs (Intel Xeon).", "r²SCAN+rVV10 relaxation of a slab in our DFT code, 3 runs (96 to 208 atoms): 126 to 2,116 s each on 16 vCPUs (AMD EPYC).", "r²SCAN+rVV10 single point of a slab in our DFT code (208 atoms): 349 s on 60 vCPUs (AMD EPYC).", "r²SCAN+rVV10 single point of a slab in our DFT code, 2 runs (96 to 112 atoms): 89 to 164 s each on 16 vCPUs (AMD EPYC, Intel Xeon)."]}